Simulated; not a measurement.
{"series": "On amorphous AlF₃, one Al atom takes 1 of a neutral base", "what_changes": "the ligand", "about": "These values are gathered from the members' own records, and the series may have further members that aren't given here. A pair of members is compared in the methods that have both. The methods disagree on it if two put it in opposite orders, each by more than any stated margin, and it's otherwise too close to tell if one is within that margin. Signs are counted likewise. A percentage is null where the mean size is within the margin. Agreement between methods doesn't show that they're right.", "quantities": [{"quantity": "the energy to take up the last ligand, in eV", "methods_and_checks": ["A model of a step in thermal atomic layer etching. Materials and reagents are varied systematically, so this pair needn't be a known or workable etch. Each value is the energy of its equation's right side less the left, so a large positive one is a very unfavourable step. What isn't in square brackets is a gas. Each gas is the one written molecule, though some would condense or form dimers, as those of Al and Ga do strongly. Plane-wave PAW DFT, with no zero-point terms. Learned potentials proposed the structures, r²SCAN+rVV10 converged them, and any other method is a single point on those. RPBE has no dispersion term, so can put a state that dispersion binds, as it does a large adsorbed molecule, far too high. This sort of step hasn't been checked against measurements on surfaces. With two or more ligands on the atom, one search alone can miss a far lower form. "], "members": [{"member": "CO", "note": "No reliable value was found."}, {"member": "NH₃", "note": "[surface] + NH₃ → [Al with 1 NH₃]. With 1 NH₃, 1 of the surface's own F has gone to a new site, and that state's energy includes this, on which the methods can differ much. By a learned potential, the surface with 1 NH₃ on its Al atom is metastable by about 0.6 eV. Its own record lists a doubt.", "r²SCAN+rVV10": -1.4, "HSE06-D3(BJ)": -1.41, "rev-vdW-DF2": -1.35, "RPBE": -1.12, "ωB97M-V": -1.35}, {"member": "PMe₃", "note": "[surface] + PMe₃ → [Al with 1 PMe₃]. With 1 PMe₃, 1 of the surface's own F has gone to a new site, and that state's energy includes this, on which the methods can differ much. PMe₃ is trimethylphosphine. By a learned potential, the surface with 1 PMe₃ on its Al atom is metastable by about 0.7 eV. Its own record lists a doubt.", "r²SCAN+rVV10": -1.41, "HSE06-D3(BJ)": -1.46, "rev-vdW-DF2": -1.24, "RPBE": -0.63, "ωB97M-V": -1.3}, {"member": "TMEDA", "note": "[surface] + TMEDA → [Al with 1 TMEDA]. With 1 TMEDA, 1 of the surface's own F has gone to a new site, and that state's energy includes this, on which the methods can differ much. TMEDA is tetramethylethylenediamine. By a learned potential, the surface with 1 TMEDA on its Al atom is metastable by about 0.2 eV. Its own record lists a doubt.", "r²SCAN+rVV10": -2.47, "HSE06-D3(BJ)": -2.31, "rev-vdW-DF2": -2.18, "RPBE": -0.72, "ωB97M-V": -2.53}, {"member": "py", "note": "[surface] + pyridine → [Al with 1 py]. With 1 py, 1 of the surface's own F has gone to a new site, and that state's energy includes this, on which the methods can differ much. py is pyridine. Its own record lists a doubt.", "r²SCAN+rVV10": -1.69, "HSE06-D3(BJ)": -1.62, "rev-vdW-DF2": -1.49, "RPBE": -0.81, "ωB97M-V": -1.65}], "agreement": {"margin": 0.03, "all methods but RPBE": {"on_each_member's_sign": {"agree": 4, "disagree": 0}, "on_each_pair's_order": {"agree": 5, "disagree": 1}}, "all methods": {"on_each_member's_sign": {"agree": 4, "disagree": 0}, "on_each_pair's_order": {"agree": 2, "disagree": 4}}, "HSE06-D3(BJ) against r²SCAN+rVV10": {"on_each_member's_sign": {"agree": 4, "disagree": 0}, "on_each_pair's_order": {"agree": 5, "disagree": 0, "too_close_to_tell": 1}, "mean_difference": 0.0425, "mean_absolute_difference_as_percent_of_the_mean_size": 4.2, "mean_absolute_difference_in_changes_between_members_as_percent_of_their_mean_size": 20.3}, "rev-vdW-DF2 against r²SCAN+rVV10": {"on_each_member's_sign": {"agree": 4, "disagree": 0}, "on_each_pair's_order": {"agree": 5, "disagree": 0, "too_close_to_tell": 1}, "mean_difference": 0.177, "mean_absolute_difference_as_percent_of_the_mean_size": 10.2, "mean_absolute_difference_in_changes_between_members_as_percent_of_their_mean_size": 21.5}, "ωB97M-V against r²SCAN+rVV10": {"on_each_member's_sign": {"agree": 4, "disagree": 0}, "on_each_pair's_order": {"agree": 5, "disagree": 0, "too_close_to_tell": 1}, "mean_difference": 0.035, "mean_absolute_difference_as_percent_of_the_mean_size": 3.7, "mean_absolute_difference_in_changes_between_members_as_percent_of_their_mean_size": 14.9}, "RPBE against r²SCAN+rVV10": {"on_each_member's_sign": {"agree": 4, "disagree": 0}, "on_each_pair's_order": {"agree": 2, "disagree": 3, "too_close_to_tell": 1}, "mean_difference": 0.922, "mean_absolute_difference_as_percent_of_the_mean_size": 52.9, "mean_absolute_difference_in_changes_between_members_as_percent_of_their_mean_size": 129.2}}}, {"quantity": "the energy for the atom to leave with its ligands, in eV", "methods_and_checks": ["A model of a step in thermal atomic layer etching. Materials and reagents are varied systematically, so this pair needn't be a known or workable etch. Each value is the energy of its equation's right side less the left, so a large positive one is a very unfavourable step. What isn't in square brackets is a gas. Each gas is the one written molecule, though some would condense or form dimers, as those of Al and Ga do strongly. Plane-wave PAW DFT, with no zero-point terms. Learned potentials proposed the structures, r²SCAN+rVV10 converged them, and any other method is a single point on those. RPBE has no dispersion term, so can put a state that dispersion binds, as it does a large adsorbed molecule, far too high. This sort of step hasn't been checked against measurements on surfaces. With two or more ligands on the atom, one search alone can miss a far lower form. "], "members": [{"member": "CO", "note": "[Al with 1 CO] → [vacancy] + AlF₃(CO). By a learned potential, the surface with 1 CO on its Al atom is metastable by about 0.6 eV. Its own record lists a doubt.", "r²SCAN+rVV10": 3.77, "HSE06-D3(BJ)": 3.36, "rev-vdW-DF2": 3.17, "RPBE": 1.89, "ωB97M-V": 3.6}, {"member": "NH₃", "note": "[Al with 1 NH₃] → [vacancy] + AlF₃(NH₃). With 1 NH₃, 1 of the surface's own F has gone to a new site, and that state's energy includes this, on which the methods can differ much. By a learned potential, the surface with 1 NH₃ on its Al atom is metastable by about 0.6 eV. Its own record lists a doubt.", "r²SCAN+rVV10": 3.91, "HSE06-D3(BJ)": 3.53, "rev-vdW-DF2": 3.33, "RPBE": 2.05, "ωB97M-V": 3.75}, {"member": "PMe₃", "note": "[Al with 1 PMe₃] → [vacancy] + AlF₃(PMe₃). With 1 PMe₃, 1 of the surface's own F has gone to a new site, and that state's energy includes this, on which the methods can differ much. By a learned potential, the surface with 1 PMe₃ on its Al atom is metastable by about 0.7 eV. Its own record lists a doubt.", "r²SCAN+rVV10": 4.13, "HSE06-D3(BJ)": 3.72, "rev-vdW-DF2": 3.42, "RPBE": 1.75, "ωB97M-V": 3.97}, {"member": "TMEDA", "note": "[Al with 1 TMEDA] → [vacancy] + AlF₃(TMEDA). With 1 TMEDA, 1 of the surface's own F has gone to a new site, and that state's energy includes this, on which the methods can differ much. By a learned potential, the surface with 1 TMEDA on its Al atom is metastable by about 0.2 eV. Its own record lists a doubt.", "r²SCAN+rVV10": 4.56, "HSE06-D3(BJ)": 4.13, "rev-vdW-DF2": 3.88, "RPBE": 1.82, "ωB97M-V": 4.48}, {"member": "py", "note": "[Al with 1 py] → [vacancy] + AlF₃(py). With 1 py, 1 of the surface's own F has gone to a new site, and that state's energy includes this, on which the methods can differ much. Its own record lists a doubt.", "r²SCAN+rVV10": 4.07, "HSE06-D3(BJ)": 3.61, "rev-vdW-DF2": 3.34, "RPBE": 1.7, "ωB97M-V": 3.92}], "agreement": {"margin": 0.03, "all methods but RPBE": {"on_each_member's_sign": {"agree": 5, "disagree": 0}, "on_each_pair's_order": {"agree": 9, "disagree": 0, "too_close_to_tell": 1}}, "all methods": {"on_each_member's_sign": {"agree": 5, "disagree": 0}, "on_each_pair's_order": {"agree": 4, "disagree": 6}}, "HSE06-D3(BJ) against r²SCAN+rVV10": {"on_each_member's_sign": {"agree": 5, "disagree": 0}, "on_each_pair's_order": {"agree": 10, "disagree": 0}, "mean_difference": -0.418, "mean_absolute_difference_as_percent_of_the_mean_size": 10.2, "mean_absolute_difference_in_changes_between_members_as_percent_of_their_mean_size": 10.0}, "rev-vdW-DF2 against r²SCAN+rVV10": {"on_each_member's_sign": {"agree": 5, "disagree": 0}, "on_each_pair's_order": {"agree": 9, "disagree": 0, "too_close_to_tell": 1}, "mean_difference": -0.66, "mean_absolute_difference_as_percent_of_the_mean_size": 16.1, "mean_absolute_difference_in_changes_between_members_as_percent_of_their_mean_size": 22.8}, "ωB97M-V against r²SCAN+rVV10": {"on_each_member's_sign": {"agree": 5, "disagree": 0}, "on_each_pair's_order": {"agree": 10, "disagree": 0}, "mean_difference": -0.144, "mean_absolute_difference_as_percent_of_the_mean_size": 3.5, "mean_absolute_difference_in_changes_between_members_as_percent_of_their_mean_size": 10.6}, "RPBE against r²SCAN+rVV10": {"on_each_member's_sign": {"agree": 5, "disagree": 0}, "on_each_pair's_order": {"agree": 4, "disagree": 6}, "mean_difference": -2.25, "mean_absolute_difference_as_percent_of_the_mean_size": 54.9, "mean_absolute_difference_in_changes_between_members_as_percent_of_their_mean_size": 125.6}}}, {"quantity": "the energy of the whole removal from this site, in eV", "methods_and_checks": ["A model of a step in thermal atomic layer etching. Materials and reagents are varied systematically, so this pair needn't be a known or workable etch. Each value is the energy of its equation's right side less the left, so a large positive one is a very unfavourable step. What isn't in square brackets is a gas. Each gas is the one written molecule, though some would condense or form dimers, as those of Al and Ga do strongly. Plane-wave PAW DFT, with no zero-point terms. Learned potentials proposed the structures, r²SCAN+rVV10 converged them, and any other method is a single point on those. RPBE has no dispersion term, so can put a state that dispersion binds, as it does a large adsorbed molecule, far too high. This sort of step hasn't been checked against measurements on surfaces. With two or more ligands on the atom, one search alone can miss a far lower form. "], "members": [{"member": "CO", "note": "[surface] + CO → [vacancy] + AlF₃(CO). Its own record lists a doubt.", "r²SCAN+rVV10": 3.65, "HSE06-D3(BJ)": 3.24, "rev-vdW-DF2": 3.04, "RPBE": 1.92, "ωB97M-V": 3.58}, {"member": "NH₃", "note": "[surface] + NH₃ → [vacancy] + AlF₃(NH₃). Its own record lists a doubt.", "r²SCAN+rVV10": 2.52, "HSE06-D3(BJ)": 2.11, "rev-vdW-DF2": 1.98, "RPBE": 0.94, "ωB97M-V": 2.4}, {"member": "PMe₃", "note": "[surface] + PMe₃ → [vacancy] + AlF₃(PMe₃). Its own record lists a doubt.", "r²SCAN+rVV10": 2.71, "HSE06-D3(BJ)": 2.26, "rev-vdW-DF2": 2.18, "RPBE": 1.12, "ωB97M-V": 2.67}, {"member": "TMEDA", "note": "[surface] + TMEDA → [vacancy] + AlF₃(TMEDA). Its own record lists a doubt.", "r²SCAN+rVV10": 2.08, "HSE06-D3(BJ)": 1.82, "rev-vdW-DF2": 1.69, "RPBE": 1.11, "ωB97M-V": 1.96}, {"member": "py", "note": "[surface] + pyridine → [vacancy] + AlF₃(py). Its own record lists a doubt.", "r²SCAN+rVV10": 2.38, "HSE06-D3(BJ)": 1.99, "rev-vdW-DF2": 1.85, "RPBE": 0.89, "ωB97M-V": 2.27}], "agreement": {"margin": 0.03, "all methods but RPBE": {"on_each_member's_sign": {"agree": 5, "disagree": 0}, "on_each_pair's_order": {"agree": 10, "disagree": 0}}, "all methods": {"on_each_member's_sign": {"agree": 5, "disagree": 0}, "on_each_pair's_order": {"agree": 7, "disagree": 2, "too_close_to_tell": 1}}, "HSE06-D3(BJ) against r²SCAN+rVV10": {"on_each_member's_sign": {"agree": 5, "disagree": 0}, "on_each_pair's_order": {"agree": 10, "disagree": 0}, "mean_difference": -0.384, "mean_absolute_difference_as_percent_of_the_mean_size": 14.4, "mean_absolute_difference_in_changes_between_members_as_percent_of_their_mean_size": 11.5}, "rev-vdW-DF2 against r²SCAN+rVV10": {"on_each_member's_sign": {"agree": 5, "disagree": 0}, "on_each_pair's_order": {"agree": 10, "disagree": 0}, "mean_difference": -0.52, "mean_absolute_difference_as_percent_of_the_mean_size": 19.5, "mean_absolute_difference_in_changes_between_members_as_percent_of_their_mean_size": 13.0}, "ωB97M-V against r²SCAN+rVV10": {"on_each_member's_sign": {"agree": 5, "disagree": 0}, "on_each_pair's_order": {"agree": 10, "disagree": 0}, "mean_difference": -0.092, "mean_absolute_difference_as_percent_of_the_mean_size": 3.4, "mean_absolute_difference_in_changes_between_members_as_percent_of_their_mean_size": 6.1}, "RPBE against r²SCAN+rVV10": {"on_each_member's_sign": {"agree": 5, "disagree": 0}, "on_each_pair's_order": {"agree": 7, "disagree": 2, "too_close_to_tell": 1}, "mean_difference": -1.47, "mean_absolute_difference_as_percent_of_the_mean_size": 55.2, "mean_absolute_difference_in_changes_between_members_as_percent_of_their_mean_size": 46.7}}}]}